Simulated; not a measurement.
{"series": "The size of Pb on a site of Ga in crystals with a gap, at the charge +1", "what_changes": "the host", "about": "These values are gathered from the members' own records, and the series may have further members that aren't given here. A pair of members is compared in the methods that have both. The methods disagree on it if two put it in opposite orders, each by more than any stated margin, and it's otherwise too close to tell if one is within that margin. Signs are counted likewise. A percentage is null where the mean size is within the margin. Agreement between methods doesn't show that they're right.", "quantities": [{"quantity": "the relaxation volume with the Fermi level tied to the conduction band's edge, in Å³", "methods_and_checks": ["Plane-wave PAW DFT, from supercells' stresses, with each method on its own lattice. Against measurements, and as a share of their mean size, HSE06 missed the volumes of 12 dopants in Si, Ge, GaAs and diamond by 20% on average, the pressure shifts of 16 levels in Si, Ge, GaAs and InP by 19%, and the traceless dipoles of 6 defects in Si and diamond by 26%, with every clear sign right. Most of those levels' shifts are largely the band's own. No other host was checked, and so no oxide or nitride."], "members": [{"member": "wurtzite GaN", "HSE06": 16.1, "DD-r²SCAN": 16.0, "r²SCAN": 16.4}, {"member": "β-Ga2O3", "HSE06": 18.0, "DD-r²SCAN": 17.5, "r²SCAN": 18.1}], "agreement": {"margin": 0.7, "all methods": {"on_each_member's_sign": {"agree": 2, "disagree": 0}, "on_each_pair's_order": {"agree": 1, "disagree": 0}}, "DD-r²SCAN against HSE06": {"on_each_member's_sign": {"agree": 2, "disagree": 0}, "on_each_pair's_order": {"agree": 1, "disagree": 0}, "mean_difference": -0.3, "mean_absolute_difference_as_percent_of_the_mean_size": 1.8, "mean_absolute_difference_in_changes_between_members_as_percent_of_their_mean_size": 21.1}, "r²SCAN against HSE06": {"on_each_member's_sign": {"agree": 2, "disagree": 0}, "on_each_pair's_order": {"agree": 1, "disagree": 0}, "mean_difference": 0.2, "mean_absolute_difference_as_percent_of_the_mean_size": 1.2, "mean_absolute_difference_in_changes_between_members_as_percent_of_their_mean_size": 10.5}}}]}